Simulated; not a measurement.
{"film": "amorphous SnO₂", "defect": "an oxygen vacancy", "series": "Oxygen vacancies in amorphous SnO₂, from site to site", "method": "Plane-wave PAW DFT in our DFT code, at the one k-point (¼, ¼, ¼) and at the film's own fixed lattice. r²SCAN found the structures, with the middle of a smooth cutoff at 330 eV in the searches and then at 540 eV. HSE06, DD-PBE0 and HISS are single points at those structures, at 510 eV. DD-PBE0 has 1/ε∞ = 0.259 of exact exchange, by the film's calculated ε∞, and HISS is a double range-separated hybrid. An even number of electrons was relaxed without spin, and then tested for a lower magnetic state in r²SCAN, but in the hybrids only at saddles with a narrow gap. \"HSE06, relaxed\" is no single point, but has each structure converged again in HSE06. At each charge DFT relaxed starting structures about the site, and for a full shell that stayed there a learned potential proposed more. The lowest form at the site was taken, which needn't be the lowest in the cell. Where hops were searched, it then settled, step by step, into any lower minimum that it reaches with its electrons kept, either over less than 0.2 eV or, if that minimum is no hop away, by a way no higher than its lowest hop. Values are for the settled form unless they say otherwise. A vacancy lies at that O site of the perfect film which is left over when all O are matched to those by the least movement, so it can move while trapped electrons stay on some of the same metals. An ionised one often settles at another site, and its main level then includes that move. Annealing, which wasn't done, would let an ionised one find lower sites and the glass close up further about it, and so raise its levels. Where no other start held two electrons, some moved metals or an O by 1 to 3 Å to make room for them, and how fast such a form arises is unknown. A hop moves an O or H by over 1.5 Å to another site, or changes what an H is bonded to. It keeps any trapped electrons at every minimum and saddle on its way, and in r²SCAN has a barrier back of at least 0.15 eV. Its barrier is r²SCAN's highest saddle over the start, with no zero-point energy or correction for images. Where it has several, those within 0.1 eV of that one were tested too, and some lower ones, as where its prefactor is large. Its rate adds the waiting time over any of them that lengthens the wait by a quarter or more in some method. An untested one may still be the slowest. A rate is along that one way, and counts no time in any minimum but the start. A hop's end may fall further. A single hop may be undone, so these aren't the activation energies of diffusion. Climbing-image nudged elastic bands (NEBs) ran towards the likeliest neighbouring minima. A saddle was sought at each hump, and any that converged was relaxed down both sides, until saddles, or NEBs with no hump, joined the two ends, or a few rounds had run. The lowest hops found are given, with each sort of end in turn. Rates are from harmonic transition-state theory with quantum modes and no thermal expansion, times Skodje and Truhlar's tunnelling factor for a parabolic barrier. A prefactor is one saddle's rate divided by exp(−barrier/kT), so it includes the zero-point energy, which the barrier leaves out. Every method's rate has r²SCAN's prefactor, in which any other mode within 15 cm⁻¹ of zero counts as 15. The modes are the whole cell's, at the lower cutoff. Structures and charges are r²SCAN's. A metal counts as bonded to O and to H within 2.6 and 2.35 Å for Sn. A bond to O is broken or made if it passes that by 0.15 Å on both sides. Coordinates are in Å from the O, the vacant site, the H or the middle of two H.", "film's_making": "The film is modelled by 6 cubic and periodic cells of 156 atoms, with no surface and no hydrogen of their own. They're fully oxidised (Sn at +4), so no cation dopes them, and they have no carriers. A learned potential cooled each from a melt, at 30 K/ps from 1,900 to 700 K, at no pressure. r²SCAN relaxed the cells to zero pressure, though a cube keeps a shear stress, mostly of 1 to 2 GPa, and aged them: it put a vacancy (neutral, and +2) or a proton at each O, or a hydride beside each metal atom, relaxed, undid that and relaxed again, and kept forms that were over 0.04 eV lower with no O–O or metal–metal bond. A wider search can still find lower ones. A sputtered or ALD film isn't made so, and its structure may differ.", "known_errors": "A random sample of defects was repeated, across some tens of amorphous oxides of In or Sn with various other cations. At the same structures, 55 r²SCAN barriers differed in VASP by 0.04 eV (root mean square; 5% of their mean). Against the RPA at the same structures, 227 barriers differed by 14% of their mean in r²SCAN, 8% in HSE06, 7% in DD-PBE0 and 18% in HISS (root mean squares). On average r²SCAN's were 7% lower, and HISS's 7% higher. The following tests are of the same methods in amorphous In–Ga–Zn oxides, and not in this film. At 34 sites r²SCAN's search was repeated with twice the effort and another seed. Of their 50 lowest barriers, 37 stayed within 0.05 eV. The rest moved by a median of 24%, and three several-fold, mostly as the defect began in another form. At the full cutoff and with opposite finite differences, 12 hops' r²SCAN prefactors moved by 0.08 of a decade (root mean square; 20%), but the harmonic approximation itself wasn't tested. Converged again in cells eight times as large, in r²SCAN at the lower cutoff, 61 barriers moved by 0.10 eV (root mean square; 12% of their mean), and most where the defect rearranges the film widely. Nine more had saddles whose filled level lay over r²SCAN's conduction edge or within 0.3 eV of it, and at least four of those ionised. Even with their electrons kept at the defect, the nine fell by 25% on average (17% in HSE06 at those structures), and two by over 75%. ", "lab_check": "Nothing that this method gives for defects in this film has been checked against measurements. Against six measured amorphous oxides with Sn or Mg, HSE06's gaps were on average 31% too narrow, and HISS's and DD-PBE0's 12 and 15% off (root mean squares). What follows is of the same method in oxides of In, Ga and Zn alone. We found no measured barrier or rate that is known to be this defect's, so these values are unchecked. Models of films' anneals and transistors' drift that were built on like calculations have missed their tests against measurements.", "cell": {"atoms": "Sn52 O104", "side_Å": 12.68, "film's_density_g/cm³": 6.41}, "site": "cell 1, site 122 (Sn2), an O that was chosen at random, apart from its cell's others", "charges": [{"charge": "+2", "start": {"vacant_O_site_in_the_perfect_film": {"its_metals_(and_how_many_O_each_has)": "Sn at 1.95 Å (6 O), Sn at 1.97 Å (6 O)", "Bader_charge_e": -1.28, "electron's_potential_energy_over_the_mean_at_O_eV": 0.71}}, "search": "15 relaxations at neighbouring places, 19 NEBs and 21 saddles", "hops": [{"hop": "the vacancy moves", "saddles_on_the_way": 2, "at_the_highest": "a rearrangement on the way", "film's_change": {"furthest_move": "O by 2.57 Å", "move_over_0.5_Å": "8 O and 1 Sn", "bonds_broken": "5 Sn–O", "bonds_made": "5 Sn–O"}, "saddle": {"its_unstable_mode_moves_most": "O", "moving_O's_metals": "Sn at 2.01 Å (6 O), Sn at 2.04 Å (6 O)", "atoms_within_3.5_Å_of_the_moving_O_xyz": "O 0.00 0.00 0.00; Sn 1.40 1.33 0.53; Sn -1.30 -0.91 -1.28; O -2.29 0.87 -1.01; O 2.62 -0.30 0.52; Sn -1.90 1.83 0.68; O -1.69 -2.13 0.23; O -0.11 2.75 0.39; O 1.21 0.49 2.46; Sn 1.57 -1.43 1.87; O 1.25 -2.71 0.31; O -1.48 0.95 2.44; O 1.94 2.12 -1.30; O 0.03 -2.21 -2.31; O -0.18 -2.20 2.66", "imaginary_wavenumber_cm⁻¹": 92}, "end": {"metals_about_the_emptied_site": "Sn2"}, "end_over_the_start_eV": {"r²SCAN": -0.81, "HSE06": -0.69, "DD-PBE0": -0.69, "HISS": -0.78}, "barrier_eV": {"r²SCAN": 0.66, "HSE06": 0.86, "DD-PBE0": 0.87, "HISS": 0.98, "HSE06, relaxed": 0.86}, "barrier's_range_across_methods": {"eV": 0.32, "percent_of_their_mean": 38}, "zero-point_change_eV": -0.08, "rates": {"100 °C": {"prefactor_THz": 280.0, "log10_of_the_rate_per_second": {"r²SCAN": 5.5, "HSE06": 2.8, "DD-PBE0": 2.7, "HISS": 1.2, "HSE06, relaxed": 2.9}, "range_in_decades": 4.3}, "250 °C": {"prefactor_THz": 210.0, "log10_of_the_rate_per_second": {"r²SCAN": 8.0, "HSE06": 6.0, "DD-PBE0": 6.0, "HISS": 4.9, "HSE06, relaxed": 6.1}, "range_in_decades": 3.1}, "400 °C": {"prefactor_THz": 190.0, "log10_of_the_rate_per_second": {"r²SCAN": 9.3, "HSE06": 7.8, "DD-PBE0": 7.8, "HISS": 7.0, "HSE06, relaxed": 7.9}, "range_in_decades": 2.4}}, "notes": ["At the end, relaxing in HSE06 led to another structure, with a move of 0.6 Å, so that has no value."]}, {"hop": "the vacancy moves", "saddles_on_the_way": 1, "film's_change": {"furthest_move": "O by 2.99 Å", "move_over_0.5_Å": "9 O and 2 Sn", "bonds_broken": "5 Sn–O", "bonds_made": "7 Sn–O"}, "saddle": {"its_unstable_mode_moves_most": "O", "moving_O's_metals": "Sn at 1.99 Å (5 O), Sn at 1.99 Å (6 O)", "atoms_within_3.5_Å_of_the_moving_O_xyz": "O 0.00 0.00 0.00; Sn -0.31 -0.34 1.94; Sn 0.67 1.52 -1.11; O -1.52 1.17 -1.60; O 0.08 -2.33 1.59; O 0.86 1.10 2.48; O -2.23 0.42 1.94; O 0.62 0.43 -2.93; Sn -3.03 -0.08 0.05; O 2.75 1.32 -0.98; O -2.62 -1.86 1.02; O 1.30 3.12 0.15", "imaginary_wavenumber_cm⁻¹": 90}, "end": {"metals_about_the_emptied_site": "Sn2"}, "end_over_the_start_eV": {"r²SCAN": -0.84, "HSE06": -0.64, "DD-PBE0": -0.65, "HISS": -0.65, "HSE06, relaxed": -0.63}, "barrier_eV": {"r²SCAN": 0.7, "HSE06": 0.96, "DD-PBE0": 0.97, "HISS": 1.09, "HSE06, relaxed": 0.97}, "barrier's_range_across_methods": {"eV": 0.39, "percent_of_their_mean": 41}, "zero-point_change_eV": -0.08, "rates": {"100 °C": {"prefactor_THz": 140.0, "log10_of_the_rate_per_second": {"r²SCAN": 4.6, "HSE06": 1.1, "DD-PBE0": 1.0, "HISS": -0.6, "HSE06, relaxed": 1.1}, "range_in_decades": 5.2}, "250 °C": {"prefactor_THz": 110.0, "log10_of_the_rate_per_second": {"r²SCAN": 7.2, "HSE06": 4.7, "DD-PBE0": 4.7, "HISS": 3.5, "HSE06, relaxed": 4.7}, "range_in_decades": 3.7}, "400 °C": {"prefactor_THz": 94.0, "log10_of_the_rate_per_second": {"r²SCAN": 8.7, "HSE06": 6.8, "DD-PBE0": 6.7, "HISS": 5.8, "HSE06, relaxed": 6.7}, "range_in_decades": 2.9}}}, {"hop": "the vacancy moves", "saddles_on_the_way": 1, "film's_change": {"furthest_move": "O by 2.88 Å", "move_over_0.5_Å": "5 O and 1 Sn", "bonds_broken": "6 Sn–O", "bonds_made": "6 Sn–O"}, "saddle": {"its_unstable_mode_moves_most": "O", "moving_O's_metals": "Sn at 1.96 Å (5 O), Sn at 2.38 Å (6 O), Sn at 2.44 Å (7 O)", "atoms_within_3.5_Å_of_the_moving_O_xyz": "O 0.00 0.00 0.00; Sn 0.32 1.91 0.26; Sn -0.27 -0.56 2.30; Sn -0.94 -0.72 -2.13; O -1.41 -1.98 -0.67; O -0.18 1.55 2.25; O 2.72 0.24 -0.35; O -2.21 -0.10 1.77; O -2.77 0.29 -1.26; O -1.74 2.53 0.31; O 0.99 -0.14 -2.98; Sn -3.05 -1.13 0.21", "imaginary_wavenumber_cm⁻¹": 160}, "end": {"metals_about_the_emptied_site": "Sn3"}, "end_over_the_start_eV": {"r²SCAN": -0.41, "HSE06": -0.41, "DD-PBE0": -0.42, "HISS": -0.48}, "barrier_eV": {"r²SCAN": 1.0, "HSE06": 1.28, "DD-PBE0": 1.3, "HISS": 1.62, "HSE06, relaxed": 1.24}, "barrier's_range_across_methods": {"eV": 0.62, "percent_of_their_mean": 48}, "zero-point_change_eV": -0.09, "rates": {"100 °C": {"prefactor_THz": 490.0, "log10_of_the_rate_per_second": {"r²SCAN": 1.1, "HSE06": -2.6, "DD-PBE0": -2.9, "HISS": -7.2, "HSE06, relaxed": -2.1}, "range_in_decades": 8.4}, "250 °C": {"prefactor_THz": 350.0, "log10_of_the_rate_per_second": {"r²SCAN": 4.9, "HSE06": 2.2, "DD-PBE0": 2.0, "HISS": -1.1, "HSE06, relaxed": 2.6}, "range_in_decades": 6.0}, "400 °C": {"prefactor_THz": 300.0, "log10_of_the_rate_per_second": {"r²SCAN": 7.0, "HSE06": 4.9, "DD-PBE0": 4.7, "HISS": 2.3, "HSE06, relaxed": 5.2}, "range_in_decades": 4.6}}, "notes": ["At the end, relaxing in HSE06 led to another structure, with a move of 1.3 Å, so that has no value."]}]}, {"charge": "0", "start": {"vacant_O_site_in_the_perfect_film": {"its_metals_(and_how_many_O_each_has)": "Sn at 1.95 Å (6 O), Sn at 1.97 Å (6 O)", "Bader_charge_e": -1.28, "electron's_potential_energy_over_the_mean_at_O_eV": 0.71}, "trapped_electrons": {"of_the_highest_filled_level": "Sn with 5 O has 16% (and gains 0.66 e), Sn with 5 O has 16% (and gains 0.55 e)", "closest_of_those_metals": "Sn–Sn at 3.05 Å, against 3.64 in the perfect film"}}, "search": "16 relaxations at neighbouring places, 17 NEBs and 15 saddles", "ionising": "It can give electrons to the conduction band. In r²SCAN the lowest such way found has its top 0.66 eV over the start. That is only an upper bound, and has no rate, since the band lies well over its true edge at this k-point. That way is lower than any hop that was found at this charge, so in r²SCAN it would probably ionise first.", "hops": [{"hop": "the vacancy moves", "saddles_on_the_way": 3, "film's_change": {"furthest_move": "O by 2.16 Å", "move_over_0.5_Å": "14 O and 5 Sn", "bonds_broken": "9 Sn–O", "bonds_made": "11 Sn–O"}, "saddle": {"its_unstable_mode_moves_most": "O", "moving_O's_metals": "Sn at 2.05 Å (6 O), Sn at 2.11 Å (5 O)", "atoms_within_3.5_Å_of_the_moving_O_xyz": "O 0.00 0.00 0.00; Sn 0.80 -0.45 -1.84; Sn -1.97 0.42 -0.63; O -1.23 -1.09 -1.80; O 2.49 0.70 -0.93; O -2.58 -0.52 0.97; Sn 0.43 -2.84 0.88; O 2.05 1.80 1.34; O 2.01 -1.54 1.77; Sn 2.94 0.04 0.94; O 0.28 1.13 -2.95; O 2.07 -1.88 -1.59; O 0.15 3.16 -0.86; Sn 2.07 2.66 -0.66; O -0.03 1.68 3.04", "imaginary_wavenumber_cm⁻¹": 106}, "end": {"trapped_electrons": {"of_the_highest_filled_level": "Sn with 4 O has 32% (and gains 1.00 e)"}, "metals_about_the_emptied_site": "Sn3"}, "end_over_the_start_eV": {"r²SCAN": 1.83, "HSE06": 1.78, "DD-PBE0": 1.79, "HISS": 1.88, "HSE06, relaxed": 1.78}, "barrier_eV": {"r²SCAN": 2.55, "HSE06": 2.74, "DD-PBE0": 2.76, "HISS": 3.03}, "barrier's_range_across_methods": {"eV": 0.48, "percent_of_their_mean": 17}, "zero-point_change_eV": -0.05, "rates": {"100 °C": {"prefactor_THz": 440.0, "log10_of_the_rate_per_second": {"HSE06": -22.4, "DD-PBE0": -22.7, "HISS": -26.3}, "range_in_decades": 4.0}, "250 °C": {"prefactor_THz": 400.0, "log10_of_the_rate_per_second": {"HSE06": -11.8, "DD-PBE0": -12.0, "HISS": -14.6}, "range_in_decades": 2.8}, "400 °C": {"prefactor_THz": 390.0, "log10_of_the_rate_per_second": {"HSE06": -5.9, "DD-PBE0": -6.1, "HISS": -8.1}, "range_in_decades": 2.2}}, "notes": ["At the saddle, in r²SCAN, the highest filled level lies over the conduction edge or within 0.3 eV of it, so in a larger cell the band may take its electrons.", "At the saddle, relaxing in HSE06 led to another structure, with a move of 1.0 Å, so that has no value."]}], "notes": ["The search went on past any minimum in which its electrons stayed on the same two metals, or in the same lone pair of a Sn, Sb or Ge, and counted that as its own site."]}], "note_on_the_runs": "A run of rough relaxations has up to four, with the time of all and the steps of the longest.", "run_times": ["rough r²SCAN relaxations of a search, in our DFT code, 8 runs (155 atoms): 317 to 730 s each on 4 vCPUs (AMD EPYC, Intel Xeon).", "rough r²SCAN bands, with their saddles and descents, in our DFT code, 36 runs (155 atoms): 212 to 5,161 s each on 4 vCPUs (AMD EPYC, Intel Xeon).", "r²SCAN saddle search and single point, in our DFT code, 5 runs (155 atoms): 176 to 624 s each on 8 vCPUs (AMD EPYC, Intel Xeon).", "single points in HSE06, DD-PBE0, HISS, with the search for lower states, in our DFT code, 4 runs (155 atoms): 699 to 2,008 s each on 16 vCPUs (AMD EPYC, Intel Xeon).", "HSE06 saddle search and single point, in our DFT code, 2 runs (155 atoms): 1,933 to 2,100 s each on 16 vCPUs (Intel Xeon).", "r²SCAN relaxation and single point, in our DFT code, 4 runs (155 atoms): 138 to 799 s each on 8 vCPUs (AMD EPYC, Intel Xeon).", "single points in HSE06, DD-PBE0, HISS, with the search for lower states, in our DFT code, 3 runs (155 atoms): 38 to 49 s each on one H100.", "HSE06 relaxation and single point, in our DFT code, 4 runs (155 atoms): 438 to 594 s each on 16 vCPUs (AMD EPYC, Intel Xeon).", "the whole cell's rough r²SCAN force constants, by finite differences, in our DFT code, 6 runs (155 atoms): 2,696 to 7,747 s each on 16 vCPUs (AMD EPYC, Intel Xeon).", "HSE06 saddle search and single point, in our DFT code, 2 runs (155 atoms): 35 to 89 s each on one H100.", "single points in HSE06, DD-PBE0, HISS, with the search for lower states, in our DFT code (155 atoms): 1,161 s on 32 vCPUs (AMD EPYC)."]}